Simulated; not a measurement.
{"material": "4H SiC(10-10) on Pmmm KAuO₂(011)", "family": "junctions of semiconductors and insulators", "design": {"substrate": "KAuO2", "film": "SiC 4H", "fit": 1}, "method": "One abrupt interface between two stoichiometric slabs in vacuum, at 0 K, with the film strained to the substrate. Indices are on the axes of each space group's standard setting. Each crystal was relaxed beforehand in r²SCAN+rVV10 in VASP. The learned potential PET-MAD ranked its faces and endings, and with D3 chose the arrangement, and but for magnetic metals and some other magnets set the film's thinning and inner displacements and each slab's far face, which DFT holds as they are. r²SCAN+rVV10 in our DFT code (PAW, 480 eV, dipole correction) relaxed up to 6 Å on each side of the interface, and the same atoms of each slab alone, for up to three pairs of endings. The values are those of the pair with the highest work of separation less the cost of its two cuts, which is the potential's less what the bare slabs gain in DFT. Band edges are those of the unstrained bulk crystals in HSE06, plus any spin–orbit shift from r²SCAN in VASP, lined up by the atoms' potentials in each slab's middle, and followed to the interface along any field there.", "check_against_measurements": {"summary": "The valence offsets were compared with published measurements on 103 pairs, whatever face was measured, and the conduction offsets on 40, many of them derived from measured gaps. They were 0.91 and 0.93 eV off (root mean square). Half of the valence offsets were within 0.38 eV, but 19 missed by over 1 eV, and the worst by 3.9 eV. Sorted afterwards, those with a face that is said to be made neutral by a partly filled plane, or with a warning of a field, did no better than predicting no change, and those with a gap of over 6 eV were about 1.2 eV off. The work and the dipole are unchecked. About a fifth of the library was added after this comparison: most of its magnets, ordered alloys and semimetals, every crystal of over 24 atoms, and those with Pr, Nd or a noble gas.", "properties": {"valence offset": {"bar": "missed, with a mean error in a change of 0.92 eV, against a bar of 0.35 and 1.76 for predicting no change", "least_change_taken_as_resolved": "0.95 eV"}, "conduction offset": {"bar": "missed, with a mean error in a change of 0.70 eV, against a bar of 0.35 and 1.42 for predicting no change", "least_change_taken_as_resolved": "0.95 eV"}}}, "warnings": ["Nothing tests how far the two crystals would react in time, or whether this interface could be grown. Other faces, endings or oxygen contents can give very different values."], "caution": "Some of these results are doubtful; see the notes after them.", "substrate": {"formula": "KAuO2", "space_group": "Pmmm", "lattice_lengths_A": [3.025, 3.519, 5.806], "face": "(011)", "cells_in_the_ending": 1, "outer_planes_before_relaxing": "O, KAu at 0.7 Å, O at 1.4 Å", "on_the_relaxed_bare_face": "each element's outermost atom lies at a depth of 0.0 Å for O, 0.5 Å for Au and 0.5 Å for K", "hse06_gap_eV": 2.9, "r2scan_rvv10_gap_without_spin_orbit_coupling_eV": 1.52, "spin_orbit_coupling_included": true, "bare_ionisation_energy_eV": 6.01, "bare_electron_affinity_eV": 3.11}, "film": {"formula": "SiC", "space_group": "P6_3mc (4H)", "lattice_lengths_A": [3.074, 3.074, 10.063], "face": "(10-10)", "cells_in_the_ending": 1, "outer_planes_before_relaxing": "SiC, Si₂C₂ at 0.9 Å, SiC at 1.8 Å, SiC at 2.7 Å", "on_the_relaxed_bare_face": "each element's outermost atom lies at a depth of 0.0 Å for C and 0.1 Å for Si", "note": "The lattice lengths are the unstrained crystal's, and the bare levels the strained film's.", "hse06_gap_eV": 3.14, "r2scan_rvv10_gap_without_spin_orbit_coupling_eV": 2.57, "spin_orbit_coupling_included": false, "bare_ionisation_energy_eV": 6.42, "bare_electron_affinity_eV": 3.28}, "fit": "2 cells of SiC(10-10) on 3 of KAuO₂(011), with [1-210] along [100], in 61.6 Å² and 208 atoms; the film is strained by +1.2% and −1.6% in the plane and +0.3% along its normal", "values": {"valence_offset_eV": 0.94, "conduction_offset_eV": 1.19, "work_of_separation_J_per_m2": 2.14, "shortest_distance_across_A": 1.58, "interface_dipole_eV": 1.35, "alignment": "staggered (type II), with the lower conduction edge in KAuO₂ and the higher valence edge in SiC"}, "standard_errors": {}, "definitions": {"valence_offset_eV": "The film's valence edge less the substrate's.", "conduction_offset_eV": "The film's conduction edge less the substrate's.", "work_of_separation_J_per_m2": "The energy to part the interface into two relaxed slabs, with the film still strained.", "shortest_distance_across_A": "The shortest distance between an atom of the substrate and one of the film.", "interface_dipole_eV": "How far joining raises the film's levels against the substrate's, from where a common vacuum level puts them."}, "search": ["the learned potential PET-MAD, with D3's dispersion, relaxed 32 placings, and has a work of separation of 2.38 J/m² for this one", "KAuO₂ ends, before relaxing and in one cell of its face, in O, KAu at 0.7 Å, O at 1.4 Å", "SiC ends, before relaxing and in one cell of its face, in SiC, Si₂C₂ at 0.9 Å, SiC at 1.8 Å, SiC at 2.7 Å"], "other_endings": [], "bonding": "shortest distance across 1.58 Å (Si–O, the film's atom first); contacts within 1.17 times their covalent radii and 0.7 Å of both atoms' shortest: Si–O 4.9 per nm² at 1.58–1.73 Å, C–Au 3.2 per nm² at 2.28 Å, Si–Au 3.2 per nm² at 2.47–2.71 Å, C–K 4.9 per nm² at 2.95–3.19 Å, Si–K 3.2 per nm² at 3.44–3.59 Å", "structure": {"cell_A": [[3.025, 0.0, 0.0], [0.0, 20.368, 0.0], [0.0, 0.0, 56.0]], "symbols": "O K Au O O K Au O O K Au O O K Au O O K Au O O K Au O O K Au O O K Au O O K Au O O K Au O O K Au O O K Au O O K Au O O K Au O O K Au O O K Au O O K Au O O K Au O O K Au O O K Au O O K Au O O K Au O O K Au O O K Au O Si C Si Si C C Si C Si C Si Si C C Si C Si C Si Si C C Si C Si C Si Si C C Si C Si C Si Si C C Si C Si C Si Si C C Si C Si C Si Si C C Si C Si C Si Si C C Si C Si C Si Si C C Si C Si C Si Si C C Si C Si C Si Si C C Si C Si C Si Si C C Si C Si C Si Si C C Si C Si C Si Si C C Si C", "substrate_atoms": 96, "positions_from_the_learned_potential_A": [[1.52, 1.45, 7.18], [0.01, 6.14, 7.74], [0.0, 2.68, 7.64], [1.52, 3.92, 8.14], [1.51, 6.4, 10.08], [0.0, 4.16, 10.66], [0.0, 0.76, 10.73], [1.51, 1.93, 11.36], [1.51, 4.59, 13.0], [0.0, 2.33, 13.69], [0.0, 5.73, 13.69], [1.51, 0.08, 14.38], [1.51, 2.76, 16.01], [0.0, 0.51, 16.7], [0.0, 3.9, 16.7], [1.51, 5.04, 17.39], [1.51, 0.94, 19.02], [0.0, 5.47, 19.71], [0.0, 2.08, 19.71], [1.51, 3.22, 20.4], [1.51, 5.9, 22.03], [0.0, 3.65, 22.72], [0.0, 0.25, 22.72], [1.51, 1.4, 23.41], [1.51, 4.1, 24.9], [3.01, 1.92, 25.58], [3.02, 5.2, 25.64], [1.5, 6.27, 26.41], [1.41, 1.08, 29.6], [1.42, 18.81, 28.55], [2.92, 2.16, 28.71], [1.41, 3.1, 27.81], [1.52, 8.24, 7.18], [0.01, 12.93, 7.74], [0.0, 9.47, 7.64], [1.52, 10.71, 8.14], [1.51, 13.19, 10.08], [0.0, 10.95, 10.66], [0.0, 7.55, 10.73], [1.51, 8.72, 11.36], [1.51, 11.37, 13.0], [0.0, 9.12, 13.69], [0.0, 12.52, 13.69], [1.51, 6.87, 14.38], [1.51, 9.55, 16.01], [0.0, 7.3, 16.7], [0.0, 10.69, 16.7], [1.51, 11.83, 17.39], [1.51, 7.73, 19.02], [0.0, 12.26, 19.71], [0.0, 8.87, 19.71], [1.51, 10.01, 20.4], [1.51, 12.69, 22.03], [0.0, 10.44, 22.72], [0.0, 7.04, 22.72], [1.51, 8.19, 23.41], [1.46, 10.78, 25.16], [0.04, 8.5, 26.03], [2.97, 11.97, 25.74], [1.46, 13.13, 26.39], [2.25, 7.89, 28.79], [0.74, 5.78, 28.96], [0.55, 9.1, 29.68], [1.32, 11.13, 29.7], [1.52, 15.03, 7.18], [0.01, 19.72, 7.74], [0.0, 16.26, 7.64], [1.52, 17.5, 8.14], [1.51, 19.97, 10.08], [0.0, 17.74, 10.66], [0.0, 14.34, 10.73], [1.51, 15.51, 11.36], [1.51, 18.16, 13.0], [0.0, 15.91, 13.69], [0.0, 19.31, 13.69], [1.51, 13.66, 14.38], [1.51, 16.34, 16.01], [0.0, 14.09, 16.7], [0.0, 17.48, 16.7], [1.51, 18.62, 17.39], [1.51, 14.52, 19.02], [0.0, 19.05, 19.71], [0.0, 15.66, 19.71], [1.51, 16.8, 20.4], [1.51, 19.48, 22.03], [0.0, 17.23, 22.72], [0.0, 13.83, 22.72], [1.51, 14.97, 23.41], [1.48, 17.72, 25.07], [2.98, 15.51, 26.03], [2.99, 18.93, 25.59], [1.48, 20.11, 26.19], [1.42, 15.95, 28.42], [2.89, 13.26, 28.68], [2.94, 16.24, 29.92], [2.92, 18.78, 30.48], [1.4, 6.69, 48.75], [1.4, 8.4, 48.82], [2.91, 9.18, 48.19], [2.91, 4.0, 47.91], [2.91, 0.79, 47.96], [2.91, 5.82, 48.17], [1.39, 1.41, 47.22], [1.39, 3.35, 47.14], [2.91, 6.62, 46.25], [2.91, 8.47, 46.29], [1.4, 9.12, 45.41], [1.4, 4.01, 45.34], [1.4, 0.83, 45.37], [1.4, 5.9, 45.41], [2.91, 1.45, 44.49], [2.91, 3.37, 44.48], [1.4, 6.57, 43.62], [1.4, 8.48, 43.62], [2.91, 9.11, 42.72], [2.91, 4.02, 42.71], [2.91, 0.83, 42.72], [2.91, 5.92, 42.72], [1.4, 1.48, 41.82], [1.4, 3.38, 41.81], [2.91, 6.57, 40.94], [2.91, 8.48, 40.95], [1.4, 9.11, 40.05], [1.4, 4.02, 40.04], [1.4, 0.83, 40.04], [1.4, 5.92, 40.04], [2.91, 1.48, 39.15], [2.91, 3.38, 39.14], [1.4, 6.57, 38.27], [1.4, 8.48, 38.28], [2.91, 9.11, 37.38], [2.91, 4.02, 37.37], [2.91, 0.83, 37.37], [2.91, 5.92, 37.37], [1.4, 1.48, 36.47], [1.4, 3.38, 36.47], [2.92, 6.55, 35.57], [2.91, 8.47, 35.59], [1.41, 9.11, 34.69], [1.39, 4.03, 34.68], [1.4, 0.81, 34.72], [1.4, 5.93, 34.69], [2.91, 1.47, 33.82], [2.9, 3.36, 33.85], [1.4, 6.55, 32.82], [1.42, 8.47, 32.87], [2.93, 9.2, 32.05], [2.9, 4.07, 31.97], [2.91, 0.78, 32.06], [2.91, 5.88, 32.11], [1.4, 1.49, 31.28], [1.39, 3.3, 31.34], [1.4, 16.87, 48.75], [1.4, 18.58, 48.82], [2.91, 19.36, 48.19], [2.91, 14.18, 47.91], [2.91, 10.98, 47.96], [2.91, 16.0, 48.17], [1.39, 11.59, 47.22], [1.39, 13.53, 47.14], [2.91, 16.8, 46.25], [2.91, 18.65, 46.29], [1.4, 19.3, 45.41], [1.4, 14.19, 45.34], [1.4, 11.01, 45.37], [1.4, 16.08, 45.41], [2.91, 11.63, 44.49], [2.91, 13.56, 44.48], [1.4, 16.75, 43.62], [1.4, 18.66, 43.62], [2.91, 19.3, 42.72], [2.91, 14.21, 42.71], [2.91, 11.01, 42.72], [2.91, 16.11, 42.72], [1.4, 11.66, 41.82], [1.4, 13.57, 41.81], [2.91, 16.75, 40.94], [2.91, 18.66, 40.95], [1.4, 19.3, 40.05], [1.4, 14.21, 40.04], [1.4, 11.01, 40.04], [1.4, 16.11, 40.04], [2.91, 11.66, 39.15], [2.91, 13.57, 39.14], [1.4, 16.75, 38.27], [1.4, 18.66, 38.28], [2.91, 19.3, 37.38], [2.91, 14.21, 37.37], [2.91, 11.01, 37.37], [2.91, 16.11, 37.37], [1.4, 11.66, 36.47], [1.4, 13.57, 36.47], [2.91, 16.75, 35.59], [2.91, 18.66, 35.62], [1.4, 19.28, 34.7], [1.4, 14.22, 34.7], [1.4, 11.0, 34.73], [1.4, 16.11, 34.71], [2.9, 11.68, 33.85], [2.91, 13.56, 33.86], [1.4, 16.75, 32.88], [1.4, 18.64, 32.95], [2.91, 19.23, 32.0], [2.91, 14.2, 32.0], [2.89, 11.03, 32.11], [2.91, 16.05, 32.09], [1.37, 11.69, 31.22], [1.4, 13.49, 31.32]], "relaxed_positions_A": [[1.52, 1.45, 7.18], [0.01, 6.14, 7.74], [0.0, 2.68, 7.64], [1.52, 3.92, 8.14], [1.51, 6.4, 10.08], [0.0, 4.16, 10.66], [0.0, 0.76, 10.73], [1.51, 1.93, 11.36], [1.51, 4.59, 13.0], [0.0, 2.33, 13.69], [0.0, 5.73, 13.69], [1.51, 0.08, 14.38], [1.51, 2.76, 16.01], [0.0, 0.51, 16.7], [0.0, 3.9, 16.7], [1.51, 5.04, 17.39], [1.51, 0.94, 19.02], [0.0, 5.47, 19.71], [0.0, 2.08, 19.71], [1.51, 3.22, 20.4], [1.51, 5.9, 22.03], [0.0, 3.65, 22.72], [0.0, 0.25, 22.72], [1.51, 1.4, 23.41], [1.47, 4.07, 24.9], [2.98, 1.9, 25.58], [2.98, 5.17, 25.64], [1.46, 6.25, 26.38], [1.37, 1.06, 29.62], [1.38, 18.82, 28.6], [2.88, 2.08, 28.7], [1.37, 2.97, 27.75], [1.52, 8.24, 7.18], [0.01, 12.93, 7.74], [0.0, 9.47, 7.64], [1.52, 10.71, 8.14], [1.51, 13.19, 10.08], [0.0, 10.95, 10.66], [0.0, 7.55, 10.73], [1.51, 8.72, 11.36], [1.51, 11.37, 13.0], [0.0, 9.12, 13.69], [0.0, 12.52, 13.69], [1.51, 6.87, 14.38], [1.51, 9.55, 16.01], [0.0, 7.3, 16.7], [0.0, 10.69, 16.7], [1.51, 11.83, 17.39], [1.51, 7.73, 19.02], [0.0, 12.26, 19.71], [0.0, 8.87, 19.71], [1.51, 10.01, 20.4], [1.51, 12.69, 22.03], [0.0, 10.44, 22.72], [0.0, 7.04, 22.72], [1.51, 8.19, 23.41], [1.39, 10.82, 25.19], [-0.08, 8.43, 26.05], [2.91, 12.01, 25.77], [1.39, 13.2, 26.4], [2.73, 7.65, 28.83], [1.25, 5.65, 29.07], [0.44, 9.22, 29.62], [1.18, 11.18, 29.69], [1.52, 15.03, 7.18], [0.01, 19.72, 7.74], [0.0, 16.26, 7.64], [1.52, 17.5, 8.14], [1.51, 19.97, 10.08], [0.0, 17.74, 10.66], [0.0, 14.34, 10.73], [1.51, 15.51, 11.36], [1.51, 18.16, 13.0], [0.0, 15.91, 13.69], [0.0, 19.31, 13.69], [1.51, 13.66, 14.38], [1.51, 16.34, 16.01], [0.0, 14.09, 16.7], [0.0, 17.48, 16.7], [1.51, 18.62, 17.39], [1.51, 14.52, 19.02], [0.0, 19.05, 19.71], [0.0, 15.66, 19.71], [1.51, 16.8, 20.4], [1.51, 19.48, 22.03], [0.0, 17.23, 22.72], [0.0, 13.83, 22.72], [1.51, 14.97, 23.41], [1.46, 17.64, 25.08], [2.95, 15.43, 25.82], [2.97, 18.87, 25.6], [1.46, 20.05, 26.17], [2.88, 16.19, 28.86], [2.82, 13.27, 28.74], [4.39, 16.22, 30.27], [2.89, 18.81, 30.51], [1.37, 6.74, 48.76], [1.37, 8.45, 48.83], [2.88, 9.23, 48.2], [2.88, 4.05, 47.91], [2.88, 0.85, 47.96], [2.88, 5.87, 48.18], [1.37, 1.46, 47.23], [1.37, 3.4, 47.15], [2.88, 6.67, 46.26], [2.88, 8.52, 46.29], [1.37, 9.17, 45.41], [1.37, 4.06, 45.35], [1.37, 0.88, 45.38], [1.37, 5.95, 45.42], [2.88, 1.5, 44.5], [2.88, 3.42, 44.49], [1.37, 6.62, 43.62], [1.37, 8.53, 43.63], [2.88, 9.17, 42.73], [2.88, 4.07, 42.72], [2.88, 0.88, 42.72], [2.88, 5.97, 42.72], [1.37, 1.53, 41.82], [1.37, 3.44, 41.82], [2.88, 6.62, 40.95], [2.88, 8.53, 40.96], [1.37, 9.17, 40.06], [1.37, 4.07, 40.05], [1.37, 0.88, 40.05], [1.37, 5.97, 40.05], [2.88, 1.53, 39.15], [2.88, 3.44, 39.15], [1.37, 6.62, 38.28], [1.37, 8.53, 38.29], [2.88, 9.17, 37.39], [2.88, 4.07, 37.38], [2.88, 0.88, 37.38], [2.88, 5.97, 37.38], [1.37, 1.53, 36.48], [1.37, 3.44, 36.48], [2.89, 6.62, 35.59], [2.89, 8.52, 35.59], [1.38, 9.16, 34.69], [1.37, 4.09, 34.7], [1.37, 0.87, 34.72], [1.37, 5.99, 34.71], [2.88, 1.53, 33.83], [2.88, 3.42, 33.85], [1.39, 6.6, 32.86], [1.42, 8.52, 32.86], [2.94, 9.23, 32.03], [2.89, 4.08, 31.98], [2.88, 0.85, 32.07], [2.9, 5.91, 32.14], [1.37, 1.55, 31.29], [1.38, 3.36, 31.29], [1.37, 16.93, 48.76], [1.37, 18.63, 48.83], [2.88, 19.42, 48.2], [2.88, 14.23, 47.91], [2.88, 11.03, 47.96], [2.88, 16.05, 48.18], [1.37, 11.64, 47.23], [1.37, 13.59, 47.15], [2.88, 16.85, 46.26], [2.88, 18.71, 46.29], [1.37, 19.35, 45.41], [1.37, 14.25, 45.35], [1.37, 11.06, 45.38], [1.37, 16.14, 45.42], [2.88, 11.68, 44.5], [2.88, 13.61, 44.49], [1.37, 16.81, 43.62], [1.37, 18.71, 43.63], [2.88, 19.35, 42.73], [2.88, 14.26, 42.72], [2.88, 11.07, 42.72], [2.88, 16.16, 42.72], [1.37, 11.71, 41.82], [1.37, 13.62, 41.82], [2.88, 16.81, 40.95], [2.88, 18.71, 40.96], [1.37, 19.35, 40.06], [1.37, 14.26, 40.05], [1.37, 11.07, 40.05], [1.37, 16.16, 40.05], [2.88, 11.71, 39.15], [2.88, 13.62, 39.15], [1.37, 16.81, 38.28], [1.37, 18.71, 38.29], [2.88, 19.35, 37.39], [2.88, 14.26, 37.38], [2.88, 11.07, 37.38], [2.88, 16.16, 37.38], [1.37, 11.71, 36.48], [1.37, 13.62, 36.48], [2.88, 16.81, 35.59], [2.88, 18.71, 35.62], [1.37, 19.34, 34.71], [1.36, 14.26, 34.71], [1.36, 11.05, 34.73], [1.37, 16.16, 34.67], [2.86, 11.71, 33.86], [2.88, 13.6, 33.87], [1.37, 16.86, 32.9], [1.37, 18.71, 32.96], [2.88, 19.32, 32.0], [2.88, 14.18, 32.06], [2.85, 11.07, 32.11], [2.88, 16.07, 31.97], [1.33, 11.72, 31.22], [1.36, 13.54, 31.3]], "largest_force_eV_per_A": 0.026}, "notes_on_the_results": {"warnings": ["The slab of SiC carries a field, by which its levels are put 0.25 eV higher at the interface than in its middle. The values are less sure for that.", "Alone, the slab of SiC has states deep in its gap, as a face that isn't fully reconstructed does. Its bare levels, the dipole and the work may therefore be far from a real surface's, and so may the line-up where the crystals hardly bond.", "The joined cell has next to no gap in r²SCAN, so the offsets depend on how the states there are filled.", "The joined cell has rearranged, moving an atom of O in KAuO₂ by 2.3 Å, and another search could end elsewhere.", "The crystals have begun to react or mix, and the values include that. These atoms have lost at least half of their shortest bonds to their own crystal, and are bonded to the other: 1 Au of KAuO₂ (from O to Si), 2 O of KAuO₂ (from Au to Si) and 1 Au of KAuO₂ (from O to C)."]}, "run_times": ["structure search with the learned potential PET-MAD and D3 (208 atoms): 962 s on 16 vCPUs (AMD EPYC).", "r²SCAN+rVV10 potentials and edges of a bulk crystal in our DFT code, 2 runs (4 to 8 atoms): 5 to 9 s each on 16 vCPUs (AMD EPYC).", "HSE06 band edges of a bulk crystal in our DFT code, 2 runs (4 to 8 atoms): 6 to 8 s each on 16 vCPUs (AMD EPYC, Intel Xeon).", "r²SCAN+rVV10 relaxation of a slab in our DFT code, 4 runs (96 to 208 atoms): 133 to 4,095 s each on 16 vCPUs (AMD EPYC, Intel Xeon).", "r²SCAN+rVV10 single point of a slab in our DFT code, 3 runs (96 to 208 atoms): 59 to 479 s each on 16 vCPUs (AMD EPYC, Intel Xeon)."]}